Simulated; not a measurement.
{"formula": "InSiTe", "space_group": "R-3m", "property": "band gap", "method": {"name": "HSE06, without phonons or spin–orbit coupling, but for the values that name the coupling", "program": "dft"}, "notes": ["The change that spin–orbit coupling makes to the gap is from HSE06 made self-consistent with it.", "In our tests on 16 gaps under 4 eV, HSE06 with the coupling was 0.2 eV narrower than measured on average, and it can be 1 eV narrower in an ionic crystal.", "Coordinates of k are in the reciprocal axes of the conventional cell."], "caution": "The crystal's structure or ground state is in some doubt; see the notes after the results.", "structure": {"cell": {"a": 4.104, "c": 36.788}, "sites": [["In", "6c", 0, 0, 0.2463], ["Si", "6c", 0, 0, 0.1761], ["Te", "6c", 0, 0, 0.3799]], "relaxed_in": "r²SCAN+rVV10", "starting_structure": "a guess, made by putting other elements into a structure that a learned potential had relaxed, and scaling its cell"}, "values": {"band_gap_eV": 0.91, "gap_type": "direct", "valence_top_at": "zone-boundary point k = (0, 0, 1.5)", "conduction_bottom_at": "zone-boundary point k = (0, 0, 1.5)", "least_direct_gap_eV": 0.91, "band_gap_with_spin_orbit_eV": 0.78, "least_direct_gap_with_spin_orbit_eV": 0.78}, "ground_state": {"method": "r²SCAN+rVV10", "program": "dft", "energy_above_hull_meV_per_atom": 100, "band_gap_eV": 0.61, "band_gap_with_spin_orbit_eV": 0.5, "magnetic_order": "none"}, "notes_on_the_results": {"notes": ["The remaining notes are on the crystal's structure and ground state.", "The crystal's relaxation moved far from the starting structure."], "on_the_method": {"known_error": "In our tests on 27 semiconductors to which it gave under 1 eV, HSE06 missed the measured gap by 0.2 eV on average."}}, "run_times": {"this_property": ["HSE06 single point with band energies, 2 runs (6 atoms, bands at 1 k-point): 8 s (25 k-points) and 21 s (100 k-points) on 16 vCPUs (AMD EPYC).", "HSE06+SOC single point with band energies (6 atoms, 25 k-points, bands at 1 k-point): 49 s on 16 vCPUs (AMD EPYC).", "Together these used 21 vCPU-minutes."]}}